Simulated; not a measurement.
{"series": "Pairs of As on a site of Ge with a defect on a site of O in rutile GeO2, at the charge +1", "what_changes": "the partner", "about": "These values are gathered from the members' own records, and the series may have further members that aren't given here. A pair of members is compared in the methods that have both. The methods disagree on it if two put it in opposite orders, each by more than any stated margin, and it's otherwise too close to tell if one is within that margin. Signs are counted likewise. A percentage is null where the mean size is within the margin. Agreement between methods doesn't show that they're right.", "quantities": [{"quantity": "the relaxation volume with the Fermi level tied to the conduction band's edge, in Å³", "methods_and_checks": ["Plane-wave PAW DFT, from supercells' stresses, with each method on its own lattice. Against measurements, and as a share of their mean size, HSE06 missed the volumes of 12 dopants in Si, Ge, GaAs and diamond by 20% on average, the pressure shifts of 16 levels in Si, Ge, GaAs and InP by 19%, and the traceless dipoles of 6 defects in Si and diamond by 26%, with every clear sign right. Most of those levels' shifts are largely the band's own. No other host was checked, and so no oxide or nitride."], "members": [{"member": "N on a site of O", "HSE06": 9.6, "DD-r²SCAN": 9.4, "r²SCAN": 9.5}, {"member": "a vacancy of O", "HSE06": 12.6, "DD-r²SCAN": 11.6, "r²SCAN": 12.2}], "agreement": {"margin": 0.7, "all methods": {"on_each_member's_sign": {"agree": 2, "disagree": 0}, "on_each_pair's_order": {"agree": 1, "disagree": 0}}, "DD-r²SCAN against HSE06": {"on_each_member's_sign": {"agree": 2, "disagree": 0}, "on_each_pair's_order": {"agree": 1, "disagree": 0}, "mean_difference": -0.6, "mean_absolute_difference_as_percent_of_the_mean_size": 5.4, "mean_absolute_difference_in_changes_between_members_as_percent_of_their_mean_size": 26.7}, "r²SCAN against HSE06": {"on_each_member's_sign": {"agree": 2, "disagree": 0}, "on_each_pair's_order": {"agree": 1, "disagree": 0}, "mean_difference": -0.25, "mean_absolute_difference_as_percent_of_the_mean_size": 2.3, "mean_absolute_difference_in_changes_between_members_as_percent_of_their_mean_size": 10.0}}}]}